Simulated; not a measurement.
{"formula": "CmAsO3", "space_group": "P2_1/m", "property": "orbital make-up of the electronic states", "method": {"name": "r²SCAN, with Löwdin's projections of the states", "program": "our DFT code", "known_error": "In our tests on 61 crystals, our DFT code and VASP agreed within 0.05 eV on a centre and 1 point on a share nine times in ten, but another choice of orbitals often changes a share by 10 to 60% of itself, and typically moves a centre by 0.1 eV, or by 0.3 for an early metal's d and 0.7 for a metal's p."}, "notes": ["Our DFT code projects the states on free atoms' orbitals, made orthogonal by Löwdin's method, and our own script averages over energy, so counts and shares are approximate.", "A shell's centre is the mean energy of the middle 80% of its filled states, over all its element's atoms, and its marks are the means around their 10% and 90% points. Its count includes its share of the bonds, so a formally empty shell has one too.", "What a shell has below the lowest energy that is counted, as in the 2s bands of N, O and F, is left out, so its count can be short.", "Energies are from the valence-band top, and states are counted down to −12 eV, or −17 for As 4s. A shell may have gaps between its marks, so its centre is a mean and needn't be a level. Weight in a distant band can pull a mark far out, and the centre too.", "In reality the 5f states of Cm are much changed by spin–orbit coupling and by correlation, which are left out, so their figures are only a rough guide.", "The shares of the highest filled and the lowest empty state are means over any states that are degenerate with them. Those within 0.3 eV can differ, since a flatter band nearby can outweigh that state.", "The rest of the states lies in shells that aren't named, such as most elements' outer s, or in no orbital, as between the atoms. Most metals' empty p shells aren't projected on, so their neighbours' counts and shares take in part of that weight.", "The d shell of Cm is wide enough to take in part of the neighbours' states, so its weight in the filled states can be too high.", "The remaining notes are on the crystal's structure and ground state.", "Nearly all the compounds of Cm from which the hull is built are copies of like elements' compounds, so a missing competing phase is likelier than usual.", "The gap in r²SCAN is typically 20 to 30% too narrow, by our tests.", "r²SCAN can choose the wrong magnetic order, or give one to a crystal that really has none."], "structure": {"cell": {"a": 4.369, "b": 5.249, "c": 6.045, "beta": 104.97}, "sites": [["Cm", "2e", 0.1604, 0.25, 0.2977], ["As", "2e", 0.4175, 0.25, 0.8563], ["O", "2e", 0.8282, 0.25, 0.8817], ["O", "4f", 0.3016, 0.4986, 0.6547]], "relaxed_in": "r²SCAN", "starting_structure": "a guess, made by putting other elements into another crystal's structure, with its cell estimated from like compounds, by learned potentials and a fit to DFT's volumes"}, "values": {"filled_shells": {"Cm 6d": {"electrons_per_atom": 1.2, "centre_eV": -3.62, "lower_mark_eV": -6.7, "upper_mark_eV": -1.0}, "Cm 5f": {"electrons_per_atom": 7.1, "centre_eV": -1.6, "lower_mark_eV": -2.6, "upper_mark_eV": -1.0}, "As 4s": {"electrons_per_atom": 1.1, "centre_eV": -7.45, "lower_mark_eV": -9.8, "upper_mark_eV": -0.6}, "As 4p": {"electrons_per_atom": 1.7, "centre_eV": -4.32, "lower_mark_eV": -6.2, "upper_mark_eV": -0.6}, "O 2p": {"electrons_per_atom": 4.9, "centre_eV": -3.24, "lower_mark_eV": -6.2, "upper_mark_eV": -1.1}}, "shares_within_0.3_eV_of_the_valence_band_top_percent": {"O 2p": 52, "As 4p": 19, "As 4s": 11, "Cm 5f": 8, "Cm 6d": 6, "the rest": 4}, "shares_within_0.3_eV_of_the_conduction_band_bottom_percent": {"Cm 5f": 38, "As 4p": 27, "O 2p": 14, "Cm 6d": 10, "the rest": 10}, "shares_of_the_highest_filled_state_percent": {"O 2p": 50, "As 4p": 20, "As 4s": 10, "Cm 5f": 10, "Cm 6d": 4, "the rest": 5}, "shares_of_the_lowest_empty_state_percent": {"As 4p": 35, "Cm 5f": 18, "Cm 6d": 18, "O 2p": 15, "the rest": 14}}, "ground_state": {"method": "r²SCAN", "program": "our DFT code", "energy_above_hull_meV_per_atom": 7, "magnetic_order": "antiferromagnetic"}, "run_times": {"this_property": ["Our DFT code, r²SCAN single point with density of states (10 atoms, 150 k-points, 1,430-point k-mesh for the density of states, spin-polarised): 2.4 min on 16 vCPUs (Intel Xeon)."]}}